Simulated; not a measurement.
{"series": "Local modes of O_F–Y_Ca in fluorite CaF₂, by charge", "what_changes": "the charge", "about": "These values are gathered from the members' own records, and the series may have further members that aren't given here. A pair of members is compared in the methods that have both. The methods disagree on it if two put it in opposite orders, each by more than any stated margin, and it's otherwise too close to tell if one is within that margin. Signs are counted likewise. A percentage is null where the mean size is within the margin. Agreement between methods doesn't show that they're right.", "quantities": [{"quantity": "the harmonic wavenumber of the highest local vibrational mode of the defect's light atoms and their neighbours, in cm⁻¹", "methods_and_checks": ["Plane-wave PAW DFT in VASP, by finite displacements, in cells of 64 to 224 sites. Each method relaxes the defect itself, on one fixed lattice. A mode counts as local only outside the host's phonon bands, so a defect with none may still vibrate faster than one whose mode lies in a gap between them. Another method's value is for the mode that is highest in r²SCAN, though it may not be that method's own highest. It's r²SCAN's value times their ratio, which may be from a smaller cell or fewer k-points. A small v is a vacancy. For modes of heavier atoms, r²SCAN passed a check against 45 measured lines in semiconductors, with none in an oxide. It found no mode for one. Its harmonic values of the rest were 2.0% off on average and 9% at worst, and its changes between defects in one host were 8% off, with the right sign in 269 of the 270 that were over 3%. HSE06 was about 2% off, and PBEsol and RPBE 3 to 4% too low."], "members": [{"member": "0", "note": "In r²SCAN it lies 29% above the host's phonon bands. The light atom with the largest share is O (79%), which is nearest to Y at 2.10 Å and Ca at 2.29 Å.", "r²SCAN": 565.0, "HSE06": 571.0, "PBEsol": 554.0, "RPBE": 565.0}, {"member": "+1", "note": "In r²SCAN it lies 3% above the host's phonon bands, but so near them that the longest longitudinal optical waves, which the cell lacks, may reach it. The light atom with the largest share is O (26%), which is nearest to Y at 2.30 Å and Ca at 2.43 Å.", "r²SCAN": 455.0, "HSE06": 457.0, "PBEsol": 444.0, "RPBE": 457.0}], "agreement": {"margin": 10.0, "all methods": {"on_each_member's_sign": {"agree": 2, "disagree": 0}, "on_each_pair's_order": {"agree": 1, "disagree": 0}}, "HSE06 against r²SCAN": {"on_each_member's_sign": {"agree": 2, "disagree": 0}, "on_each_pair's_order": {"agree": 1, "disagree": 0}, "mean_difference": 4.0, "mean_absolute_difference_as_percent_of_the_mean_size": 0.8, "mean_absolute_difference_in_changes_between_members_as_percent_of_their_mean_size": 3.6}, "PBEsol against r²SCAN": {"on_each_member's_sign": {"agree": 2, "disagree": 0}, "on_each_pair's_order": {"agree": 1, "disagree": 0}, "mean_difference": -11.0, "mean_absolute_difference_as_percent_of_the_mean_size": 2.2, "mean_absolute_difference_in_changes_between_members_as_percent_of_their_mean_size": 0.0}, "RPBE against r²SCAN": {"on_each_member's_sign": {"agree": 2, "disagree": 0}, "on_each_pair's_order": {"agree": 1, "disagree": 0}, "mean_difference": 1.0, "mean_absolute_difference_as_percent_of_the_mean_size": 0.2, "mean_absolute_difference_in_changes_between_members_as_percent_of_their_mean_size": 1.8}}}]}